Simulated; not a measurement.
{"formula": "Ba3NbP3O", "space_group": "Pnma", "property": "orbital make-up of the electronic states", "method": {"name": "r²SCAN+rVV10, with Löwdin's projections of the states", "program": "our DFT code", "known_error": "In our tests on 61 crystals, our DFT code and VASP agreed within 0.05 eV on a centre and 1 point on a share nine times in ten, but another choice of orbitals often changes a share by 10 to 60% of itself, and typically moves a centre by 0.1 eV, or by 0.3 for an early metal's d and 0.7 for a metal's p."}, "notes": ["Our DFT code projects the states on free atoms' orbitals, made orthogonal by Löwdin's method, and our own script averages over energy, so counts and shares are approximate.", "A shell's centre is the mean energy of the middle 80% of its filled states, over all its element's atoms, and its marks are the means around their 10% and 90% points. Its count includes its share of the bonds, so a formally empty shell has one too.", "What a shell has below the lowest energy that is counted, as in the 2s bands of N, O and F, is left out, so its count can be short.", "Energies are from the valence-band top, and states are counted down to −12 eV, or −17 for Ba 5p. A shell may have gaps between its marks, so its centre is a mean and needn't be a level. Weight in a distant band can pull a mark far out, and the centre too.", "The shares of the highest filled and the lowest empty state are means over any states that are degenerate with them. Those within 0.3 eV can differ, since a flatter band nearby can outweigh that state.", "The rest of the states lies in shells that aren't named, such as most elements' outer s, or in no orbital, as between the atoms. Most metals' empty p shells aren't projected on, so their neighbours' counts and shares take in part of that weight.", "The empty d shell of Ba is projected on for the shares, and not for the counts.", "The d shell of Ba is wide enough to take in part of the neighbours' states, so its weight in the filled states can be too high.", "These states are calculated without spin–orbit coupling, which would split Ba 5p.", "The remaining notes are on the crystal's structure and ground state.", "The gap in r²SCAN+rVV10 is typically 20 to 30% too narrow, by our tests."], "values": {"filled_shells": {"Ba 5p": {"electrons_per_atom": 6.0, "centre_eV": -12.68, "lower_mark_eV": -13.0, "upper_mark_eV": -12.0}, "Nb 4d": {"electrons_per_atom": 3.7, "centre_eV": -2.6, "lower_mark_eV": -6.4, "upper_mark_eV": -1.1}, "P 3p": {"electrons_per_atom": 4.4, "centre_eV": -1.26, "lower_mark_eV": -2.2, "upper_mark_eV": -0.4}, "O 2p": {"electrons_per_atom": 4.9, "centre_eV": -4.38, "lower_mark_eV": -4.7, "upper_mark_eV": -3.2}}, "shares_within_0.3_eV_of_the_valence_band_top_percent": {"P 3p": 81, "Ba 5d": 12, "Nb 4d": 2, "O 2p": 1, "the rest": 4}, "shares_within_0.3_eV_of_the_conduction_band_bottom_percent": {"Ba 5d": 56, "Nb 4d": 25, "P 3p": 11, "O 2p": 1, "the rest": 7}, "shares_of_the_highest_filled_state_percent": {"P 3p": 85, "Ba 5d": 10, "Nb 4d": 1, "the rest": 4}, "shares_of_the_lowest_empty_state_percent": {"Ba 5d": 68, "Nb 4d": 16, "P 3p": 9, "O 2p": 1, "the rest": 6}}, "structure": {"cell": {"a": 6.634, "b": 10.927, "c": 13.254}, "sites": [["Ba", "4c", 0.2242, 0.25, 0.1287], ["Ba", "8d", 0.2464, 0.5449, 0.3675], ["Nb", "4c", 0.1654, 0.25, 0.5458], ["P", "4c", 0.2262, 0.25, 0.3689], ["P", "8d", 0.2369, 0.5578, 0.1161], ["O", "4c", 0.3827, 0.25, 0.9465]], "relaxed_in": "r²SCAN+rVV10", "starting_structure": "a guess, made by putting other elements into another crystal's structure, and relaxing or resizing it with learned potentials"}, "ground_state": {"method": "r²SCAN+rVV10", "program": "our DFT code", "energy_above_hull_meV_per_atom": 0, "magnetic_order": "none"}, "notes_on_the_results": {"notes": ["The highest energy at which Ba 5p holds most of the states is −12.35 eV, and the next band begins 3.10 eV above that."]}, "run_times": {"this_property": ["Our DFT code, r²SCAN+rVV10 single point with density of states, 2 runs (32 atoms, 36 k-points, 225-point k-mesh for the density of states): 2.0 to 2.1 min each on 16 vCPUs (AMD EPYC).", "Of these, the runs added for the analysis of the shells (methods run: r²SCAN+rVV10) used 32 vCPU-minutes.", "Of these, the runs added for the analysis of the band edges (methods run: r²SCAN+rVV10) used 33 vCPU-minutes.", "A calculation may also rest on runs that weren't added for it."]}}